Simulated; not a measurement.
{"material": "amorphous Si₅₆Mg₂₅Al₁₀La₉ oxide", "family": "silicate, aluminate and oxynitride glasses", "design": {"Al": 10, "Mg": 25, "Sr": 0, "La": 9, "Y": 0, "Sc": 0, "Ta": 0, "Ti": 0, "nitrogen": 0}, "nominal_atomic_percent": {"Si": 21.09, "Mg": 9.42, "Al": 3.77, "La": 3.39, "O": 62.34}, "method": "One small cell of this glass, which a learned potential quenched from the melt. r²SCAN in the DFT code relaxed the atoms without spin, in a cell whose volume the potential had set, and HSE06 was run on the result. A gap lies between a cell's highest filled and lowest empty levels at Γ, so tail and defect states count. The formation energy is from the elements' crystals and O₂ and N₂ molecules, with no correction. The quench is many orders of magnitude faster than any real melt's, and the glass has no hydrogen or pores, so a deposited film may be denser or lighter. This composition may crystallise or unmix when it is really melted.", "check_against_measurements": "None of these values has been checked against measurements.", "atoms_in_the_cell": {"Al": 3, "La": 3, "Mg": 8, "O": 51, "Si": 17}, "shows_crystalline_order": false, "formation_energy_ev_per_atom": -3.012, "r2scan_gap_ev": 3.921, "hse06_gap_ev": 5.07, "relaxation": {"converged": true, "steps": 9, "energy_change_ev": -0.106, "largest_force_left_ev_per_angstrom": 0.023}, "structure_from_the_learned_potential": {"cubic_cell_side_angstrom": 10.374, "positions_angstrom": {"Al": [[5.113, 7.028, 4.871], [10.258, 7.247, 5.2], [0.043, 4.647, 6.073]], "La": [[7.801, 7.607, 7.104], [5.756, 9.895, 2.399], [1.188, 0.314, 1.824]], "Mg": [[5.197, 9.665, 6.982], [3.636, 8.602, 9.554], [8.253, 8.904, 0.464], [1.365, 10.1, 4.918], [4.54, 3.276, 1.349], [0.851, 4.064, 10.236], [3.112, 5.759, 9.464], [1.117, 8.438, 7.841]], "O": [[9.456, 0.16, 0.559], [8.736, 8.335, 4.952], [7.29, 7.498, 9.579], [1.263, 5.962, 6.072], [6.693, 10.18, 0.325], [2.784, 7.289, 7.923], [2.094, 9.918, 8.757], [7.629, 3.686, 7.943], [4.83, 9.99, 8.915], [4.698, 6.794, 9.802], [0.567, 2.228, 0.302], [9.086, 1.433, 6.019], [1.212, 5.994, 9.773], [9.859, 7.737, 8.744], [9.603, 1.235, 8.552], [6.665, 4.922, 9.981], [2.848, 4.761, 7.698], [4.52, 8.099, 3.539], [7.259, 9.98, 6.974], [6.33, 6.703, 1.527], [4.752, 1.387, 0.772], [6.119, 1.849, 8.893], [3.805, 6.151, 5.583], [3.538, 8.889, 1.215], [5.894, 4.193, 2.263], [2.72, 6.537, 2.308], [3.448, 10.357, 6.426], [8.398, 2.763, 10.325], [2.915, 4.406, 0.664], [7.886, 8.983, 2.454], [9.651, 7.053, 0.93], [10.05, 10.2, 3.556], [9.231, 5.969, 6.07], [0.561, 3.672, 4.71], [6.533, 1.933, 6.202], [2.072, 9.024, 3.305], [1.116, 0.988, 6.73], [2.697, 3.941, 3.159], [6.347, 6.091, 4.097], [8.354, 5.317, 2.464], [3.014, 3.109, 5.606], [0.753, 8.559, 5.975], [0.032, 6.762, 3.525], [1.876, 1.501, 3.766], [5.726, 7.952, 6.207], [0.594, 4.935, 1.793], [9.304, 5.075, 9.552], [7.468, 0.205, 4.368], [0.072, 3.417, 7.342], [5.033, 3.646, 7.309], [3.021, 2.104, 8.09]], "Si": [[10.151, 1.845, 7.164], [2.244, 5.028, 2.05], [1.968, 3.012, 4.338], [7.623, 0.75, 5.922], [8.647, 9.471, 3.799], [9.54, 1.566, 10.14], [2.722, 6.17, 6.734], [6.214, 6.508, 10.281], [6.695, 5.51, 2.646], [3.468, 3.342, 7.12], [10.086, 6.543, 9.779], [7.977, 4.101, 9.486], [9.773, 6.039, 2.277], [6.332, 2.758, 7.589], [5.579, 0.681, 9.892], [2.518, 0.601, 7.585], [3.159, 8.087, 2.6]]}}, "structure_relaxed_by_dft": {"cubic_cell_side_angstrom": 10.374, "positions_angstrom": {"Al": [[5.115, 7.026, 4.849], [10.244, 7.252, 5.191], [0.04, 4.644, 6.029]], "La": [[7.781, 7.542, 7.087], [5.739, 10.007, 2.459], [1.15, 0.282, 1.833]], "Mg": [[5.211, 9.633, 6.996], [3.653, 8.626, 9.568], [8.197, 8.943, 0.456], [1.396, 10.071, 4.932], [4.544, 3.306, 1.34], [0.856, 4.078, 10.276], [3.114, 5.775, 9.434], [1.113, 8.441, 7.828]], "O": [[9.436, 0.182, 0.539], [8.707, 8.31, 4.941], [7.269, 7.533, 9.617], [1.256, 5.951, 6.074], [6.637, 10.217, 0.368], [2.771, 7.276, 7.917], [2.11, 9.909, 8.751], [7.615, 3.711, 7.941], [4.819, 10.025, 8.914], [4.693, 6.814, 9.815], [0.576, 2.228, 0.28], [9.107, 1.395, 6.019], [1.203, 5.977, 9.767], [9.871, 7.745, 8.742], [9.601, 1.252, 8.544], [6.648, 4.948, 9.968], [2.873, 4.753, 7.693], [4.542, 8.138, 3.521], [7.278, 9.943, 7.017], [6.304, 6.654, 1.555], [4.709, 1.418, 0.773], [6.117, 1.881, 8.926], [3.781, 6.173, 5.556], [3.503, 8.903, 1.208], [5.936, 4.122, 2.285], [2.757, 6.541, 2.326], [3.46, 10.32, 6.421], [8.406, 2.788, 10.318], [2.932, 4.43, 0.662], [7.836, 9.019, 2.453], [9.67, 7.051, 0.938], [10.036, 10.17, 3.555], [9.218, 5.949, 6.022], [0.565, 3.675, 4.658], [6.555, 1.896, 6.238], [2.075, 9.018, 3.323], [1.138, 0.969, 6.731], [2.732, 3.918, 3.13], [6.345, 6.054, 4.115], [8.367, 5.31, 2.484], [3.001, 3.094, 5.597], [0.735, 8.556, 5.978], [0.048, 6.796, 3.512], [1.914, 1.487, 3.761], [5.728, 7.94, 6.196], [0.618, 4.942, 1.81], [9.275, 5.102, 9.54], [7.456, 0.186, 4.408], [0.082, 3.409, 7.296], [5.045, 3.64, 7.272], [3.058, 2.084, 8.071]], "Si": [[10.176, 1.831, 7.152], [2.266, 5.04, 2.055], [1.978, 3.007, 4.314], [7.646, 0.714, 5.966], [8.622, 9.454, 3.807], [9.546, 1.588, 10.128], [2.714, 6.166, 6.719], [6.208, 6.532, 10.312], [6.704, 5.467, 2.664], [3.47, 3.334, 7.105], [10.079, 6.553, 9.78], [7.958, 4.12, 9.491], [9.786, 6.042, 2.289], [6.343, 2.757, 7.589], [5.541, 0.709, 9.903], [2.544, 0.58, 7.575], [3.173, 8.104, 2.605]]}}, "run_times": ["a learned potential's quench at 7 K/ps in LAMMPS, 4 melts to a run, 4 runs (398 to 401 atoms): 4,650 to 4,808 s each on 4 vCPUs (AMD EPYC).", "a learned potential's quench of 6 small cells in LAMMPS (80 atoms): 355 s on 4 vCPUs (AMD EPYC).", "r²SCAN relaxation, 6 runs (80 to 82 atoms): 48 to 117 s each on 16 vCPUs (Intel Xeon).", "r²SCAN single point, 6 runs (80 to 82 atoms): 7 to 21 s each on 16 vCPUs (AMD EPYC, Intel Xeon).", "HSE06 single point, 6 runs (80 to 82 atoms): 11 to 25 s each on 16 vCPUs (AMD EPYC, Intel Xeon)."]}